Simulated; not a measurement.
{"material": "amorphous Sb₂₃As₁₂Se₆₅", "family": "chalcogenide glasses", "design": {"Ge": 0, "As": 12, "Sb": 23, "Si": 0, "Ga": 0, "chalcogens": {"Se": 100}}, "nominal_atomic_percent": {"Sb": 23, "As": 12, "Se": 65.0}, "method": "One small cell of this glass. Two learned potentials were used, both NEPs fitted to r²SCAN-D3. The second is the first, fitted further with 1,739 structures of Sb with S, Se or Te. The second quenched this cell from the melt, at the density of its own larger glasses. The first's quench, which is also among the runs, only gave the glass's own record its density. r²SCAN-D3 in the DFT code relaxed the atoms without spin, with the volume held, and HSE06 was run on the result. A gap lies between a cell's highest filled and lowest empty levels at Γ. The gap without tail states leaves about four orbitals per hundred atoms out of each band. The formation energy is from the elements' crystals, with no correction. The quench is many orders of magnitude faster than any real melt's, and the glass has no hydrogen or pores, so a deposited film may be denser or lighter. This composition may crystallise or unmix when it is really melted. The potentials' structures are approximate, which can leave the gaps a little too narrow, and the second's haven't been compared with measurements. No glass with Sb and without Ge was compared with measurements.", "check_against_measurements": "None of these values has been checked against measurements.", "atoms_in_the_cell": {"As": 9, "Sb": 19, "Se": 52}, "shows_crystalline_order": false, "formation_energy_ev_per_atom": -0.116, "r2scan_gap_ev": null, "r2scan_gap_without_tail_states_ev": 1.593, "hse06_gap_ev": null, "hse06_gap_without_tail_states_ev": 2.049, "relaxation": {"converged": true, "largest_force_left_ev_per_angstrom": 0.034}, "structure_from_the_learned_potential": {"cubic_cell_side_angstrom": 13.397, "positions_angstrom": {"As": [[10.669, 5.272, 5.11], [8.132, 2.039, 10.46], [7.101, 2.048, 12.921], [1.816, 2.98, 1.93], [4.587, 11.896, 4.803], [0.384, 10.964, 11.342], [2.824, 3.948, 10.149], [5.181, 7.149, 12.893], [3.502, 6.504, 7.332]], "Sb": [[10.285, 10.569, 0.729], [9.749, 13.023, 7.929], [12.043, 1.87, 10.058], [7.092, 5.606, 9.827], [11.4, 8.317, 10.803], [12.372, 2.191, 4.316], [11.774, 2.268, 0.629], [3.636, 9.399, 9.883], [3.507, 8.072, 3.86], [11.538, 9.04, 5.101], [0.544, 9.231, 1.615], [1.357, 12.698, 5.941], [9.367, 5.168, 0.702], [7.288, 10.102, 11.24], [4.787, 0.617, 10.122], [0.089, 5.238, 12.665], [8.582, 13.243, 4.42], [7.08, 8.538, 6.348], [6.906, 10.698, 1.86]], "Se": [[3.356, 5.801, 5.047], [4.743, 6.382, 10.624], [6.206, 6.236, 7.391], [6.233, 2.578, 9.081], [12.553, 10.652, 3.323], [0.718, 8.621, 11.241], [12.41, 13.076, 8.781], [7.096, 4.493, 12.967], [8.359, 7.883, 10.222], [12.63, 4.975, 6.493], [10.911, 4.665, 12.028], [8.35, 12.516, 0.69], [8.067, 13.116, 10.227], [2.887, 6.489, 0.34], [11.389, 5.783, 8.329], [4.528, 9.297, 5.938], [9.513, 10.374, 8.216], [11.882, 8.143, 0.526], [3.821, 13.005, 6.758], [3.562, 4.758, 1.811], [4.725, 9.553, 12.419], [0.783, 8.816, 5.691], [5.691, 0.277, 3.061], [12.634, 0.512, 2.357], [0.65, 5.01, 10.123], [10.959, 12.854, 5.544], [8.324, 2.706, 5.022], [2.327, 11.659, 9.988], [2.386, 1.613, 9.624], [0.906, 11.446, 0.276], [9.576, 2.895, 1.945], [1.243, 1.839, 5.507], [11.02, 0.63, 12.148], [10.538, 10.686, 11.545], [3.098, 4.185, 7.762], [8.48, 10.502, 3.925], [9.635, 6.55, 6.892], [9.942, 2.539, 8.613], [1.151, 7.8, 7.742], [8.304, 8.85, 0.544], [7.415, 6.918, 4.297], [4.785, 1.714, 12.504], [2.472, 11.939, 3.681], [7.385, 12.847, 6.66], [13.383, 4.228, 2.812], [11.448, 6.95, 3.572], [5.853, 7.551, 2.674], [4.841, 2.337, 3.749], [1.234, 2.837, 12.968], [11.711, 9.625, 8.468], [6.134, 2.915, 5.644], [5.894, 10.378, 8.958]]}}, "structure_relaxed_by_dft": {"cubic_cell_side_angstrom": 13.397, "positions_angstrom": {"As": [[10.315, 4.714, 5.248], [7.972, 1.723, 11.204], [6.709, 1.119, 13.275], [2.155, 3.02, 1.849], [4.709, 12.173, 4.702], [0.185, 10.799, 11.295], [3.166, 3.717, 10.14], [5.199, 7.215, 13.065], [3.835, 6.283, 7.423]], "Sb": [[10.318, 10.34, 0.551], [10.257, 13.073, 7.545], [12.358, 1.625, 9.865], [7.395, 5.578, 10.399], [10.894, 8.126, 10.669], [12.465, 2.388, 3.961], [12.037, 2.178, 0.328], [3.413, 9.21, 10.227], [3.096, 8.296, 4.228], [11.102, 8.652, 4.946], [0.276, 8.977, 1.461], [1.424, 12.913, 5.775], [9.702, 5.081, 0.454], [6.854, 11.081, 11.453], [4.818, 0.325, 9.705], [0.473, 5.285, 12.546], [8.695, 0.164, 4.21], [6.583, 8.785, 6.566], [6.844, 11.086, 1.858]], "Se": [[3.326, 5.866, 5.108], [4.941, 6.338, 10.849], [6.281, 6.389, 7.544], [6.109, 2.609, 9.957], [12.314, 10.312, 3.246], [0.631, 8.484, 11.161], [12.683, 12.765, 8.642], [7.375, 4.603, 12.879], [8.254, 7.995, 10.601], [13.313, 5.516, 6.886], [11.275, 4.591, 11.765], [8.377, 12.898, 0.594], [7.954, 13.023, 10.018], [3.079, 6.478, 0.631], [11.485, 5.331, 8.334], [4.028, 9.402, 6.379], [9.376, 10.572, 7.813], [11.464, 7.991, 0.51], [3.893, 0.02, 6.58], [3.98, 4.61, 1.783], [4.218, 9.409, 12.73], [0.247, 8.901, 5.592], [5.677, 0.63, 3.34], [12.755, 0.493, 2.221], [1.142, 5.111, 10.061], [11.213, 13.106, 5.186], [8.299, 3.865, 4.155], [2.392, 11.552, 10.398], [2.42, 1.462, 9.666], [0.35, 11.273, 0.298], [9.723, 2.702, 1.49], [1.246, 2.057, 5.316], [11.347, 0.416, 11.96], [10.372, 10.574, 11.347], [3.685, 3.907, 7.764], [8.364, 10.975, 3.927], [9.549, 6.047, 7.116], [10.224, 2.106, 8.42], [0.66, 7.655, 7.555], [8.032, 9.085, 0.723], [6.899, 7.467, 4.317], [5.02, 13.01, 12.365], [2.581, 11.987, 3.581], [7.767, 0.14, 6.608], [0.331, 4.396, 2.582], [10.969, 6.387, 3.591], [5.406, 8.537, 2.901], [5.031, 2.756, 4.199], [1.662, 2.96, 12.872], [11.224, 9.236, 8.203], [6.533, 3.485, 5.764], [5.611, 10.49, 9.259]]}}, "notes_on_the_results": {"why_null": "Values of r2scan_gap_ev and hse06_gap_ev that aren't known to be sound are left out."}, "run_times": ["the first learned potential's quench at 0.5 K/ps in LAMMPS, 4 melts to a run, 4 runs (400 atoms): 4,198 to 4,885 s each on 4 vCPUs (AMD EPYC, Intel Xeon).", "the second learned potential's quench at 0.5 K/ps in LAMMPS, 16 melts to a run: 6,777 s on 16 vCPUs (AMD EPYC).", "the second learned potential's quench of small cells in LAMMPS, 6 cells to a run: 142 s on 8 vCPUs (AMD EPYC).", "r²SCAN-D3 relaxation of the atoms in the DFT code, 6 cells to a run: 900 s on 16 vCPUs (Intel Xeon).", "HSE06 single point, 6 cells to a run: 174 s on 16 vCPUs (AMD EPYC).", "r²SCAN-D3 single point, 6 cells to a run: 169 s on 16 vCPUs (Intel Xeon)."]}